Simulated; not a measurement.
{"property": "wetting of a surface by a metal: the energies of its first pseudomorphic layers", "metal": "Zn", "substrate": "Pd(110)", "series": ["Whole layers on Pd(110), by the metal", "Whole layers of Zn, by the substrate"], "slab": "The slab was cut from the bulk crystal, and its lowest 3 atoms are held. Its cell has 11 atoms.", "method": "Plane-wave PAW DFT, with a dipole correction, a 17×12 k-mesh shifted off Γ and 0.15 eV of Gaussian smearing, from which the energies are extrapolated to none. r²SCAN+rVV10 (cutoff 450 eV) chose the structures. PBEsol (420 eV), rev-vdW-DF2 (420 eV) and RPBE (420 eV) relaxed those again wherever they give a value, with no wider search. Each of these has its own lattice constant. In the DFT code each final energy had a search for lower electronic states with collinear spins, which doesn't try every magnetic order. There is no spin–orbit, zero-point or thermal term, and no vibrations were calculated. The free atom is in each method's lowest state, which needn't be the real atom's.", "search": "Each layer has one atom in the face's smallest cell. It was relaxed from each deep hollow of the best stack so far. The stacks of two and three were also built whole on the clean slab, with each layer in either of its two deepest places, and relaxed. Each method then relaxed the best again from a shifted start with no symmetry, while the other places may be saddles. The buried layer began as the first, with its atom and the substrate's top one swapped. The face's smallest cell allows nothing with a longer period, such as a slightly denser or looser layer, a dislocation, a ripple, or an alloy or antiferromagnetic order within a layer, any of which could lie lower. The clean face is unreconstructed too, which favours wetting where the real one reconstructs.", "definitions": "A layer's energy is the best stack's with it less the best without it, for each atom, over the unstrained bulk metal. If the first is negative, a whole layer is lower than large islands on this bare surface, so the metal wets it in equilibrium. If it's positive, this pseudomorphic layer alone doesn't wet.", "known_errors": "This method missed our own mark against measurements. In r²SCAN+rVV10 the first layer's sign gave the observed growth in 29 of 35 pairs, and wrongly said 'wets' in 1 and 'does not wet' in 5, while guessing that metals alone are wetted gets 29. Most of the latter misses are cobalt's. Real growth needn't be in equilibrium, and no nitride or carbide was among those pairs. On twelve of their own faces, metals' layers, which should be zero, were within 0.04 eV of it (about 1% of their cohesive energies). The smallest cell can hold a layer that isn't stable. ", "doubts": ["Some of these results are doubtful; see the notes after them."], "layers'_energies_over_the_bulk_metal_eV": {"layer 1": {"r²SCAN+rVV10": -1.49, "PBEsol": -1.5, "rev-vdW-DF2": -1.49, "RPBE": -1.32}, "layer 2": {"r²SCAN+rVV10": 0.12, "PBEsol": 0.11, "rev-vdW-DF2": 0.07, "RPBE": 0.1}, "layer 3": {"r²SCAN+rVV10": -0.25, "PBEsol": -0.21, "rev-vdW-DF2": -0.15, "RPBE": -0.15}}, "agreement_on_the_sign": {"layer 1": "all 4 methods agree", "layer 2": "all 4 methods agree", "layer 3": "all 4 methods agree"}, "first_layer's_change_of_the_surface_energy_J_per_m2": {"r²SCAN+rVV10": -2.23, "PBEsol": -2.27, "rev-vdW-DF2": -2.2, "RPBE": -1.89}, "first_layer's_binding_against_free_atoms_eV": {"r²SCAN+rVV10": 3.17, "PBEsol": 3.09, "rev-vdW-DF2": 2.59, "RPBE": 2.06}, "first_layer_buried_under_the_substrate's_top_layer_over_lying_on_it_eV": {"r²SCAN+rVV10": 0.15, "PBEsol": 0.18, "rev-vdW-DF2": 0.17, "RPBE": 0.05}, "free_atom's_unpaired_electrons": {"r²SCAN+rVV10": 0.0, "PBEsol": 0.0, "rev-vdW-DF2": 0.0, "RPBE": 0.0}, "bulk_metal_cohesive_energy_eV": {"r²SCAN+rVV10": 1.69, "PBEsol": 1.58, "rev-vdW-DF2": 1.1, "RPBE": 0.74}, "in_r²SCAN+rVV10": {"surface_cell_ang": [[2.751, 0.0], [0.0, 3.89]], "bulk_metal": "hcp, with a = 2.594 Å and c = 4.880 Å", "principal_strains_of_the_layers_percent": {"against fcc (110) at the same volume per atom": [1.2, 1.2]}, "clean_slab": {"work_function_eV": 4.79}, "with 1 layer": {"neighbours_beneath_from_the_first_layer_up": ["1 Pd at 2.51 Å and 4 Pd at 2.57 Å, and straight above Pd at a depth of 2.51 Å"], "bader_charges_from_the_first_layer_up_e": [0.39], "Hirshfeld_moments_from_the_first_layer_up_muB": [-0.01], "work_function_eV": 4.31, "atoms_ang": ["Pd 0.000 0.000 2.000", "Pd 1.376 1.945 3.376", "Pd 0.000 0.000 4.751", "Pd 1.376 1.945 6.140", "Pd 0.000 0.000 7.503", "Pd 1.376 1.945 8.889", "Pd 0.000 0.000 10.263", "Pd 1.376 1.945 11.639", "Pd 0.000 0.000 13.036", "Pd 1.376 1.945 14.402", "Pd 0.000 0.000 15.945", "Zn 1.376 1.945 16.913"]}, "with 2 layers": {"neighbours_beneath_from_the_first_layer_up": ["1 Pd at 2.60 Å and 4 Pd at 2.64 Å, and straight above Pd at a depth of 2.60 Å", "1 Pd at 2.53 Å and 4 Zn at 2.76 Å, and straight above Pd at a depth of 2.53 Å"], "bader_charges_from_the_first_layer_up_e": [0.31, 0.08], "Hirshfeld_moments_from_the_first_layer_up_muB": [0.0, 0.0], "work_function_eV": 4.55, "atoms_ang": ["Pd 0.000 0.000 2.000", "Pd 1.376 1.945 3.376", "Pd 0.000 0.000 4.751", "Pd 1.375 1.945 6.140", "Pd 0.000 0.000 7.507", "Pd 1.375 1.945 8.890", "Pd -0.001 0.000 10.266", "Pd 1.374 1.945 11.648", "Pd -0.001 0.000 13.036", "Pd 1.374 1.945 14.417", "Pd -0.002 0.000 15.869", "Zn 1.374 1.945 17.013", "Zn 2.749 3.890 18.399"]}, "with 3 layers": {"neighbours_beneath_from_the_first_layer_up": ["1 Pd at 2.47 Å and 4 Pd at 2.54 Å, and straight above Pd at a depth of 2.47 Å", "2 Zn at 2.56 Å and 2 Pd at 2.89 Å", "4 Zn at 2.51 Å, 1 Zn at 2.82 Å and 1 Zn at 2.83 Å"], "bader_charges_from_the_first_layer_up_e": [0.33, 0.03, 0.05], "Hirshfeld_moments_from_the_first_layer_up_muB": [0.0, 0.0, 0.0], "work_function_eV": 4.0, "atoms_ang": ["Pd 0.000 0.000 2.000", "Pd 1.376 1.945 3.376", "Pd 0.000 0.000 4.751", "Pd 1.374 1.945 6.142", "Pd -0.004 0.000 7.505", "Pd 1.370 1.946 8.888", "Pd -0.007 0.001 10.270", "Pd 1.366 1.946 11.637", "Pd -0.011 0.001 13.048", "Pd 1.363 1.946 14.388", "Pd -0.012 0.001 15.987", "Zn 1.363 1.946 16.858", "Zn 1.367 3.892 18.527", "Zn 5.493 5.837 19.324"]}, "with the buried layer": {"top_atoms_ang": ["Pd 0.000 0.000 13.041", "Pd 1.376 1.945 14.408", "Zn 0.000 0.000 15.749", "Pd 1.376 1.945 16.995"]}}, "notes_on_the_results": {"doubts": ["The program questioned the state or energy of the stack of 1 in r²SCAN+rVV10 (unconfirmed_state), the stack of 3 in r²SCAN+rVV10 (unconfirmed_state), the stack of 3 in RPBE (unconfirmed_state), the buried layer in r²SCAN+rVV10 (unconfirmed_state), the buried layer in RPBE (unconfirmed_state), the clean slab in r²SCAN+rVV10 (unconfirmed_state) and the clean slab in RPBE (unconfirmed_state).", "The clean slab is magnetic in r²SCAN+rVV10 and RPBE, which may be an artefact, and the energies there include whatever of that magnetism the metal quenches."]}, "run_times": ["r²SCAN+rVV10 relaxation of a bulk metal in the DFT code, 2 runs (1 to 2 atoms): 9 to 10 s each on 8 vCPUs (AMD EPYC).", "r²SCAN+rVV10 relaxation of a clean slab (11 atoms): 249 s on 16 vCPUs (AMD EPYC).", "r²SCAN+rVV10 relaxation of whole layers, with the search for lower states, in the DFT code, 18 runs (12 to 14 atoms): 340 to 1,038 s each on 8 vCPUs (AMD EPYC, AMD EPYC 9755, Intel Xeon).", "r²SCAN+rVV10 relaxation of whole layers from a shifted start, with no symmetry, in the DFT code, 6 runs (12 to 14 atoms): 157 to 618 s each on 8 vCPUs (AMD EPYC, Intel Xeon).", "PBEsol relaxation of a bulk metal in the DFT code, 2 runs (1 to 2 atoms): 7 to 8 s each on 8 vCPUs (AMD EPYC).", "PBEsol relaxation of a clean slab (11 atoms): 46 s on 16 vCPUs (AMD EPYC).", "PBEsol relaxation of whole layers, with the search for lower states, in the DFT code, 4 runs (12 to 14 atoms): 143 to 201 s each on 8 vCPUs (AMD EPYC).", "PBEsol relaxation of whole layers from a shifted start, with no symmetry, in the DFT code, 4 runs (12 to 14 atoms): 67 to 90 s each on 8 vCPUs (AMD EPYC).", "rev-vdW-DF2 relaxation of a bulk metal in the DFT code, 2 runs (1 to 2 atoms): 9 to 12 s each on 8 vCPUs (AMD EPYC).", "rev-vdW-DF2 relaxation of a clean slab (11 atoms): 37 s on 16 vCPUs (AMD EPYC).", "rev-vdW-DF2 relaxation of whole layers, with the search for lower states, in the DFT code, 4 runs (12 to 14 atoms): 148 to 448 s each on 8 vCPUs (AMD EPYC).", "rev-vdW-DF2 relaxation of whole layers from a shifted start, with no symmetry, in the DFT code, 4 runs (12 to 14 atoms): 77 to 128 s each on 8 vCPUs (AMD EPYC).", "RPBE relaxation of a bulk metal in the DFT code, 2 runs (1 to 2 atoms): 8 to 12 s each on 8 vCPUs (AMD EPYC).", "RPBE relaxation of a clean slab (11 atoms): 29 s on 16 vCPUs (AMD EPYC).", "RPBE relaxation of whole layers, with the search for lower states, in the DFT code, 4 runs (12 to 14 atoms): 252 to 373 s each on 8 vCPUs (AMD EPYC).", "RPBE relaxation of whole layers from a shifted start, with no symmetry, in the DFT code, 4 runs (12 to 14 atoms): 116 to 236 s each on 8 vCPUs (AMD EPYC).", "r²SCAN+rVV10 single point of a clean slab, with the search for lower states, in the DFT code (11 atoms): 215 s on 16 vCPUs (AMD EPYC).", "r²SCAN+rVV10 states of a free atom in the DFT code (1 atoms): 23 s on 8 vCPUs (AMD EPYC).", "PBEsol single point of a clean slab, with the search for lower states, in the DFT code (11 atoms): 67 s on 16 vCPUs (AMD EPYC).", "PBEsol states of a free atom in the DFT code (1 atoms): 11 s on 8 vCPUs (AMD EPYC).", "rev-vdW-DF2 single point of a clean slab, with the search for lower states, in the DFT code (11 atoms): 74 s on 16 vCPUs (AMD EPYC).", "rev-vdW-DF2 states of a free atom in the DFT code (1 atoms): 14 s on 8 vCPUs (AMD EPYC).", "RPBE single point of a clean slab, with the search for lower states, in the DFT code (11 atoms): 130 s on 16 vCPUs (AMD EPYC).", "RPBE states of a free atom in the DFT code (1 atoms): 7 s on 8 vCPUs (AMD EPYC)."]}